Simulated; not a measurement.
{"material": "C2/m Al₂O₃(100) on F-43m AlSb(110)", "family": "junctions of semiconductors and insulators", "design": {"substrate": "AlSb", "film": "Al2O3 C2/m", "fit": 1}, "method": "One abrupt interface between two stoichiometric slabs in vacuum, at 0 K, with the film strained to the substrate. Indices are on the axes of each space group's standard setting. Each crystal was relaxed beforehand in r²SCAN+rVV10 in VASP. The learned potential PET-MAD ranked its faces and endings, and with D3 chose the arrangement, and but for magnetic metals and some other magnets set the film's thinning and inner displacements and each slab's far face, which DFT holds as they are. r²SCAN+rVV10 in our DFT code (PAW, 480 eV, dipole correction) relaxed up to 6 Å on each side of the interface, and the same atoms of each slab alone, for up to three pairs of endings. The values are those of the pair with the highest work of separation less the cost of its two cuts, which is the potential's less what the bare slabs gain in DFT. Band edges are those of the unstrained bulk crystals in HSE06, plus any spin–orbit shift from r²SCAN in VASP, lined up by the atoms' potentials in each slab's middle, and followed to the interface along any field there.", "check_against_measurements": {"summary": "The valence offsets were compared with published measurements on 103 pairs, whatever face was measured, and the conduction offsets on 40, many of them derived from measured gaps. They were 0.91 and 0.93 eV off (root mean square). Half of the valence offsets were within 0.38 eV, but 19 missed by over 1 eV, and the worst by 3.9 eV. Sorted afterwards, those with a face that is said to be made neutral by a partly filled plane, or with a warning of a field, did no better than predicting no change, and those with a gap of over 6 eV were about 1.2 eV off. The work and the dipole are unchecked. About a fifth of the library was added after this comparison: most of its magnets, ordered alloys and semimetals, every crystal of over 24 atoms, and those with Pr, Nd or a noble gas.", "properties": {"valence offset": {"bar": "missed, with a mean error in a change of 0.92 eV, against a bar of 0.35 and 1.76 for predicting no change", "least_change_taken_as_resolved": "0.95 eV"}, "conduction offset": {"bar": "missed, with a mean error in a change of 0.70 eV, against a bar of 0.35 and 1.42 for predicting no change", "least_change_taken_as_resolved": "0.95 eV"}}}, "known_limit": "Our DFT code often warns that a k-mesh, which is shifted off Γ, lacks the crystal's symmetry. For 107 bulk crystals with that warning, the HSE06 gaps were within 0.1 eV of VASP's. Its effect on the slabs is untested.", "warnings": ["Nothing tests how far the two crystals would react in time, or whether this interface could be grown. Other faces, endings or oxygen contents can give very different values."], "substrate": {"formula": "AlSb", "space_group": "F-43m", "lattice_lengths_A": [6.165, 6.165, 6.165], "face": "(110)", "cells_in_the_ending": 1, "outer_planes_before_relaxing": "AlSb, AlSb at 2.2 Å", "on_the_relaxed_bare_face": "each element's outermost atom lies at a depth of 0.0 Å for Sb and 0.8 Å for Al", "hse06_gap_eV": 1.55, "r2scan_rvv10_gap_without_spin_orbit_coupling_eV": 1.45, "spin_orbit_coupling_included": true, "bare_ionisation_energy_eV": 5.07, "bare_electron_affinity_eV": 3.52}, "film": {"formula": "Al2O3", "space_group": "C2/m", "lattice_lengths_A": [11.754, 2.903, 5.61], "face": "(100)", "cells_in_the_ending": 1, "outer_planes_before_relaxing": "AlO₂, Al at 0.9 Å, O₂ at 2.0 Å", "on_the_relaxed_bare_face": "each element's outermost atom lies at a depth of 0.0 Å for O and 0.3 Å for Al", "note": "The lattice lengths are the unstrained crystal's, and the bare levels the strained film's.", "hse06_gap_eV": 6.64, "r2scan_rvv10_gap_without_spin_orbit_coupling_eV": 5.57, "spin_orbit_coupling_included": false, "bare_ionisation_energy_eV": 7.96, "bare_electron_affinity_eV": 1.32}, "fit": "5 cells of Al₂O₃(100) on 3 of AlSb(110), with [011] along [001], in 80.6 Å² and 266 atoms; the film is strained by +1.9% and −2.8% in the plane and +0.7% along its normal", "values": {"valence_offset_eV": -2.81, "conduction_offset_eV": 2.27, "work_of_separation_J_per_m2": 0.22, "shortest_distance_across_A": 3.35, "interface_dipole_eV": 0.08, "alignment": "straddling (type I), with the lower conduction edge in AlSb and the higher valence edge in AlSb"}, "standard_errors": {}, "definitions": {"valence_offset_eV": "The film's valence edge less the substrate's.", "conduction_offset_eV": "The film's conduction edge less the substrate's.", "work_of_separation_J_per_m2": "The energy to part the interface into two relaxed slabs, with the film still strained.", "shortest_distance_across_A": "The shortest distance between an atom of the substrate and one of the film.", "interface_dipole_eV": "How far joining raises the film's levels against the substrate's, from where a common vacuum level puts them."}, "search": ["the learned potential PET-MAD, with D3's dispersion, relaxed 32 placings, and has a work of separation of 0.18 J/m² for this one", "AlSb ends, before relaxing and in one cell of its face, in AlSb, AlSb at 2.2 Å", "Al₂O₃ ends, before relaxing and in one cell of its face, in AlO₂, Al at 0.9 Å, O₂ at 2.0 Å"], "other_endings": [], "bonding": "shortest distance across 3.35 Å (O–Sb, the film's atom first); contacts within 1.17 times their covalent radii and 0.7 Å of both atoms' shortest: none", "structure": {"cell_A": [[0.0, 6.165, 0.0], [-13.078, 0.0, 0.0], [0.0, 0.0, 60.48]], "symbols": "Al Sb Al Sb Al Sb Al Sb Al Sb Al Sb Al Sb Al Sb Al Sb Al Sb Al Sb Al Sb Al Sb Al Sb Al Sb Al Sb Al Sb Al Sb Al Sb Al Sb Al Sb Al Sb Al Sb Al Sb Al Sb Al Sb Al Sb Al Sb Al Sb Al Sb Al Sb Al Sb Al Sb O O Al Al O O Al Al O O O O Al Al O O Al Al O O O O Al Al O O Al Al O O O O Al Al O O Al Al O O O O Al Al O O Al Al O O O O Al Al O O Al Al O O O O Al Al O O Al Al O O O O Al Al O O Al Al O O O O Al Al O O Al Al O O O O Al Al O O Al Al O O O O Al Al O O Al Al O O O O Al Al O O Al Al O O O O Al Al O O Al Al O O O O Al Al O O Al Al O O O O Al Al O O Al Al O O O O Al Al O O Al Al O O O O Al Al O O Al Al O O O O Al Al O O Al Al O O O O Al Al O O Al Al O O O O Al Al O O Al Al O O", "substrate_atoms": 66, "positions_from_the_learned_potential_A": [[-8.73, 0.49, 7.71], [-6.54, 1.73, 6.9], [-6.54, 3.06, 9.23], [-8.72, 4.61, 9.36], [-8.72, 0.02, 11.52], [-6.54, 1.57, 11.48], [-6.54, 3.08, 13.68], [-8.72, 4.62, 13.68], [-8.72, 0.0, 15.86], [-6.54, 1.54, 15.86], [-6.54, 3.08, 18.04], [-8.72, 4.62, 18.04], [-8.72, 0.0, 20.22], [-6.54, 1.54, 20.22], [-6.54, 3.08, 22.4], [-8.72, 4.62, 22.4], [-8.73, 0.02, 24.56], [-6.54, 1.56, 24.59], [-6.54, 3.04, 26.85], [-8.71, 4.59, 26.71], [-8.7, 0.47, 28.38], [-6.54, 1.74, 29.17], [-4.37, 0.49, 7.71], [-2.18, 1.73, 6.9], [-2.18, 3.06, 9.23], [-4.36, 4.61, 9.36], [-4.36, 0.02, 11.52], [-2.18, 1.57, 11.48], [-2.18, 3.08, 13.68], [-4.36, 4.62, 13.68], [-4.36, 0.0, 15.86], [-2.18, 1.54, 15.86], [-2.18, 3.08, 18.04], [-4.36, 4.62, 18.04], [-4.36, 0.0, 20.22], [-2.18, 1.54, 20.22], [-2.18, 3.08, 22.4], [-4.36, 4.62, 22.4], [-4.36, 0.02, 24.56], [-2.18, 1.56, 24.59], [-2.18, 3.03, 26.84], [-4.36, 4.6, 26.71], [-4.37, 0.5, 28.36], [-2.17, 1.71, 29.14], [-0.01, 0.49, 7.71], [-10.9, 1.73, 6.9], [-10.9, 3.06, 9.23], [-13.08, 4.61, 9.36], [-0.0, 0.02, 11.52], [-10.9, 1.57, 11.48], [-10.9, 3.08, 13.68], [-13.08, 4.62, 13.68], [0.0, 0.0, 15.86], [-10.9, 1.54, 15.86], [-10.9, 3.08, 18.04], [0.0, 4.62, 18.04], [-13.08, 0.0, 20.22], [-10.9, 1.54, 20.22], [-10.9, 3.08, 22.4], [-13.08, 4.62, 22.4], [-13.07, 0.02, 24.56], [-10.89, 1.58, 24.62], [-10.9, 3.05, 26.9], [-13.08, 4.58, 26.7], [-0.02, 0.45, 28.37], [-10.9, 1.66, 29.18], [-6.0, 5.34, 53.58], [-4.49, 1.94, 53.55], [-2.63, 2.41, 53.32], [-5.25, 0.55, 52.73], [-3.94, 6.08, 51.7], [-2.63, 2.44, 51.5], [-3.95, 3.02, 50.53], [-3.89, 0.0, 49.82], [-4.69, 1.66, 49.73], [-5.83, 5.59, 49.61], [-3.98, 6.03, 47.87], [-7.75, 5.01, 47.72], [-5.93, 5.45, 47.69], [-3.25, 1.18, 46.9], [-4.58, 1.76, 45.91], [-5.87, 5.57, 45.83], [-4.58, 4.91, 44.84], [-4.52, 1.88, 44.05], [-2.7, 2.31, 44.02], [-6.47, 1.3, 43.88], [-4.62, 1.73, 42.12], [-5.78, 5.65, 41.98], [-3.95, 6.08, 41.95], [-3.9, 3.05, 41.16], [-2.61, 2.39, 40.17], [-3.9, 0.04, 40.09], [-5.23, 0.61, 39.1], [-5.17, 3.75, 38.31], [-5.96, 5.42, 38.28], [-4.5, 1.93, 38.13], [-2.64, 2.37, 36.39], [-6.41, 1.36, 36.27], [-4.58, 1.79, 36.2], [-4.52, 4.93, 35.49], [-5.85, 5.51, 34.51], [-4.54, 1.88, 34.31], [-5.85, 2.48, 33.3], [-5.85, 5.54, 32.69], [-6.6, 1.08, 32.48], [-7.71, 5.08, 32.41], [-8.62, 0.41, 53.58], [-7.11, 3.17, 53.55], [-5.25, 3.64, 53.32], [-7.86, 1.78, 52.73], [-6.56, 1.15, 51.7], [-5.24, 3.67, 51.5], [-6.57, 4.26, 50.53], [-6.51, 1.24, 49.82], [-7.3, 2.9, 49.73], [-8.45, 0.66, 49.61], [-6.59, 1.1, 47.87], [-10.37, 0.08, 47.72], [-8.54, 0.51, 47.69], [-5.87, 2.42, 46.9], [-7.2, 2.99, 45.91], [-8.48, 0.63, 45.83], [-7.2, 6.14, 44.84], [-7.14, 3.11, 44.05], [-5.31, 3.55, 44.02], [-9.09, 2.53, 43.88], [-7.23, 2.97, 42.12], [-8.39, 0.71, 41.98], [-6.57, 1.15, 41.95], [-6.51, 4.29, 41.16], [-5.22, 3.63, 40.17], [-6.51, 1.27, 40.09], [-7.84, 1.84, 39.1], [-7.78, 4.98, 38.31], [-8.57, 0.48, 38.28], [-7.12, 3.16, 38.13], [-5.26, 3.6, 36.39], [-9.03, 2.59, 36.26], [-7.21, 3.02, 36.19], [-7.14, 0.0, 35.48], [-8.46, 0.58, 34.5], [-7.15, 3.12, 34.3], [-8.47, 3.71, 33.28], [-8.46, 0.61, 32.69], [-9.2, 2.32, 32.44], [-10.32, 0.14, 32.42], [-11.23, 1.64, 53.58], [-9.72, 4.4, 53.55], [-7.86, 4.87, 53.32], [-10.48, 3.01, 52.73], [-9.18, 2.38, 51.7], [-7.86, 4.91, 51.5], [-9.18, 5.49, 50.53], [-9.12, 2.47, 49.82], [-9.92, 4.13, 49.73], [-11.06, 1.89, 49.61], [-9.21, 2.33, 47.87], [-12.98, 1.31, 47.72], [-11.16, 1.75, 47.69], [-8.48, 3.65, 46.9], [-9.81, 4.22, 45.91], [-11.1, 1.87, 45.83], [-9.81, 1.21, 44.84], [-9.76, 4.34, 44.05], [-7.93, 4.78, 44.02], [-11.71, 3.76, 43.88], [-9.85, 4.2, 42.12], [-11.01, 1.95, 41.98], [-9.18, 2.38, 41.95], [-9.13, 5.52, 41.16], [-7.84, 4.86, 40.17], [-9.13, 2.5, 40.09], [-10.46, 3.08, 39.1], [-10.4, 0.05, 38.31], [-11.19, 1.72, 38.28], [-9.73, 4.4, 38.13], [-7.88, 4.83, 36.39], [-11.64, 3.82, 36.26], [-9.82, 4.26, 36.19], [-9.76, 1.24, 35.46], [-11.08, 1.82, 34.47], [-9.76, 4.34, 34.3], [-11.08, 4.94, 33.28], [-11.08, 1.85, 32.63], [-11.84, 3.56, 32.44], [-12.96, 1.38, 32.41], [-0.77, 2.87, 53.58], [-12.34, 5.63, 53.55], [-10.48, 6.11, 53.32], [-0.01, 4.25, 52.73], [-11.79, 3.61, 51.7], [-10.48, 6.14, 51.5], [-11.8, 0.56, 50.53], [-11.74, 3.7, 49.82], [-12.54, 5.36, 49.73], [-0.6, 3.13, 49.61], [-11.82, 3.56, 47.87], [-2.52, 2.54, 47.72], [-0.69, 2.98, 47.69], [-11.1, 4.88, 46.9], [-12.43, 5.46, 45.91], [-0.64, 3.1, 45.83], [-12.43, 2.44, 44.84], [-12.37, 5.58, 44.05], [-10.55, 6.01, 44.02], [-1.24, 4.99, 43.88], [-12.47, 5.43, 42.12], [-0.55, 3.18, 41.98], [-11.8, 3.62, 41.95], [-11.74, 0.59, 41.16], [-10.46, 6.09, 40.17], [-11.74, 3.74, 40.09], [-13.07, 4.31, 39.1], [-13.01, 1.28, 38.31], [-0.73, 2.95, 38.28], [-12.35, 5.63, 38.13], [-10.5, 6.07, 36.38], [-1.17, 5.06, 36.27], [-12.43, 5.49, 36.19], [-12.37, 2.46, 35.46], [-0.62, 3.05, 34.49], [-12.39, 5.57, 34.3], [-0.62, 0.01, 33.28], [-0.62, 3.08, 32.67], [-1.37, 4.79, 32.43], [-2.49, 2.62, 32.45], [-3.39, 4.11, 53.58], [-1.88, 0.7, 53.55], [-0.02, 1.18, 53.32], [-2.63, 5.48, 52.73], [-1.33, 4.85, 51.7], [-0.01, 1.21, 51.5], [-1.34, 1.79, 50.53], [-1.28, 4.93, 49.82], [-2.07, 0.43, 49.73], [-3.22, 4.36, 49.61], [-1.36, 4.8, 47.87], [-5.13, 3.78, 47.72], [-3.31, 4.21, 47.69], [-0.64, 6.12, 46.9], [-1.96, 0.52, 45.91], [-3.25, 4.33, 45.83], [-1.97, 3.67, 44.84], [-1.91, 0.64, 44.05], [-0.08, 1.08, 44.02], [-3.86, 0.06, 43.88], [-2.0, 0.5, 42.12], [-3.16, 4.41, 41.98], [-1.34, 4.85, 41.95], [-1.28, 1.82, 41.16], [-13.07, 1.16, 40.17], [-1.28, 4.97, 40.09], [-2.61, 5.54, 39.1], [-2.55, 2.51, 38.31], [-3.34, 4.18, 38.28], [-1.89, 0.7, 38.13], [-0.03, 1.13, 36.38], [-3.79, 0.13, 36.27], [-1.97, 0.56, 36.19], [-1.91, 3.7, 35.47], [-3.23, 4.29, 34.51], [-1.92, 0.63, 34.3], [-3.24, 1.24, 33.3], [-3.23, 4.31, 32.69], [-3.99, 6.02, 32.44], [-5.09, 3.84, 32.43]], "relaxed_positions_A": [[-8.73, 0.49, 7.71], [-6.54, 1.73, 6.9], [-6.54, 3.06, 9.23], [-8.72, 4.61, 9.36], [-8.72, 0.02, 11.52], [-6.54, 1.57, 11.48], [-6.54, 3.08, 13.68], [-8.72, 4.62, 13.68], [-8.72, 0.0, 15.86], [-6.54, 1.54, 15.86], [-6.54, 3.08, 18.04], [-8.72, 4.62, 18.04], [-8.72, 0.0, 20.22], [-6.54, 1.54, 20.22], [-6.54, 3.08, 22.4], [-8.72, 4.62, 22.4], [-8.72, 0.01, 24.56], [-6.54, 1.56, 24.59], [-6.54, 3.04, 26.84], [-8.71, 4.59, 26.73], [-8.69, 0.45, 28.42], [-6.54, 1.77, 29.2], [-4.37, 0.49, 7.71], [-2.18, 1.73, 6.9], [-2.18, 3.06, 9.23], [-4.36, 4.61, 9.36], [-4.36, 0.02, 11.52], [-2.18, 1.57, 11.48], [-2.18, 3.08, 13.68], [-4.36, 4.62, 13.68], [-4.36, 0.0, 15.86], [-2.18, 1.54, 15.86], [-2.18, 3.08, 18.04], [-4.36, 4.62, 18.04], [-4.36, 0.0, 20.22], [-2.18, 1.54, 20.22], [-2.18, 3.08, 22.4], [-4.36, 4.62, 22.4], [-4.36, 0.0, 24.56], [-2.18, 1.56, 24.59], [-2.18, 3.04, 26.83], [-4.36, 4.6, 26.75], [-4.36, 0.48, 28.42], [-2.17, 1.75, 29.17], [-0.01, 0.49, 7.71], [-10.9, 1.73, 6.9], [-10.9, 3.06, 9.23], [-13.08, 4.61, 9.36], [-0.0, 0.02, 11.52], [-10.9, 1.57, 11.48], [-10.9, 3.08, 13.68], [-13.08, 4.62, 13.68], [0.0, 0.0, 15.86], [-10.9, 1.54, 15.86], [-10.9, 3.08, 18.04], [0.0, 4.62, 18.04], [-13.08, 0.0, 20.22], [-10.9, 1.54, 20.22], [-10.9, 3.08, 22.4], [-13.08, 4.62, 22.4], [-13.07, 0.01, 24.56], [-10.9, 1.57, 24.62], [-10.9, 3.05, 26.87], [-13.08, 4.59, 26.73], [-0.01, 0.44, 28.42], [-10.9, 1.69, 29.19], [-6.01, 5.34, 53.58], [-4.5, 1.94, 53.55], [-2.63, 2.41, 53.32], [-5.25, 0.55, 52.73], [-3.95, 6.08, 51.7], [-2.63, 2.44, 51.5], [-3.95, 3.03, 50.53], [-3.9, 0.0, 49.82], [-4.69, 1.66, 49.73], [-5.84, 5.59, 49.61], [-3.98, 6.03, 47.87], [-7.75, 5.01, 47.72], [-5.93, 5.45, 47.69], [-3.25, 1.18, 46.9], [-4.58, 1.76, 45.91], [-5.87, 5.57, 45.83], [-4.58, 4.91, 44.84], [-4.53, 1.88, 44.05], [-2.7, 2.31, 44.02], [-6.48, 1.3, 43.88], [-4.62, 1.73, 42.12], [-5.78, 5.65, 41.98], [-3.96, 6.08, 41.95], [-3.9, 3.05, 41.16], [-2.61, 2.39, 40.17], [-3.9, 0.04, 40.09], [-5.23, 0.61, 39.1], [-5.17, 3.75, 38.31], [-5.96, 5.42, 38.28], [-4.5, 1.93, 38.13], [-2.65, 2.37, 36.38], [-6.41, 1.36, 36.25], [-4.58, 1.79, 36.19], [-4.53, 4.93, 35.47], [-5.85, 5.51, 34.5], [-4.54, 1.87, 34.3], [-5.85, 2.48, 33.29], [-5.85, 5.54, 32.68], [-6.59, 1.08, 32.48], [-7.71, 5.08, 32.41], [-8.62, 0.41, 53.58], [-7.11, 3.17, 53.55], [-5.25, 3.64, 53.32], [-7.86, 1.78, 52.73], [-6.56, 1.15, 51.7], [-5.25, 3.67, 51.5], [-6.57, 4.26, 50.53], [-6.51, 1.24, 49.82], [-7.31, 2.9, 49.73], [-8.45, 0.66, 49.61], [-6.59, 1.1, 47.87], [-10.37, 0.08, 47.72], [-8.54, 0.51, 47.69], [-5.87, 2.42, 46.9], [-7.2, 2.99, 45.91], [-8.49, 0.63, 45.83], [-7.2, 6.14, 44.84], [-7.14, 3.11, 44.05], [-5.32, 3.55, 44.02], [-9.09, 2.53, 43.88], [-7.24, 2.97, 42.12], [-8.4, 0.71, 41.98], [-6.57, 1.15, 41.95], [-6.51, 4.29, 41.16], [-5.23, 3.63, 40.17], [-6.51, 1.27, 40.09], [-7.84, 1.84, 39.1], [-7.79, 4.98, 38.31], [-8.58, 0.48, 38.28], [-7.12, 3.17, 38.13], [-5.26, 3.6, 36.38], [-9.03, 2.59, 36.25], [-7.2, 3.02, 36.18], [-7.14, -0.0, 35.47], [-8.46, 0.58, 34.49], [-7.15, 3.12, 34.3], [-8.46, 3.71, 33.27], [-8.46, 0.61, 32.68], [-9.2, 2.32, 32.45], [-10.32, 0.14, 32.41], [-11.24, 1.64, 53.58], [-9.73, 4.4, 53.55], [-7.86, 4.88, 53.32], [-10.48, 3.01, 52.73], [-9.18, 2.38, 51.7], [-7.86, 4.91, 51.5], [-9.19, 5.49, 50.53], [-9.13, 2.47, 49.82], [-9.92, 4.13, 49.73], [-11.07, 1.89, 49.61], [-9.21, 2.33, 47.87], [-12.98, 1.31, 47.72], [-11.16, 1.75, 47.69], [-8.49, 3.65, 46.9], [-9.81, 4.22, 45.91], [-11.1, 1.87, 45.83], [-9.82, 1.21, 44.84], [-9.76, 4.34, 44.05], [-7.93, 4.78, 44.02], [-11.71, 3.76, 43.88], [-9.85, 4.2, 42.12], [-11.01, 1.95, 41.98], [-9.19, 2.38, 41.95], [-9.13, 5.52, 41.16], [-7.84, 4.86, 40.17], [-9.13, 2.5, 40.09], [-10.46, 3.08, 39.1], [-10.4, 0.05, 38.31], [-11.19, 1.72, 38.28], [-9.73, 4.4, 38.13], [-7.88, 4.83, 36.38], [-11.64, 3.83, 36.24], [-9.82, 4.26, 36.18], [-9.77, 1.23, 35.45], [-11.08, 1.82, 34.46], [-9.76, 4.34, 34.29], [-11.08, 4.94, 33.28], [-11.08, 1.85, 32.62], [-11.84, 3.56, 32.44], [-12.95, 1.38, 32.4], [-0.77, 2.88, 53.58], [-12.34, 5.64, 53.55], [-10.48, 6.11, 53.32], [-0.02, 4.25, 52.73], [-11.79, 3.61, 51.7], [-10.48, 6.14, 51.5], [-11.8, 0.56, 50.53], [-11.74, 3.7, 49.82], [-12.54, 5.36, 49.73], [-0.6, 3.13, 49.61], [-11.82, 3.56, 47.87], [-2.52, 2.54, 47.72], [-0.7, 2.98, 47.69], [-11.1, 4.88, 46.9], [-12.43, 5.46, 45.91], [-0.64, 3.1, 45.83], [-12.43, 2.44, 44.84], [-12.37, 5.58, 44.05], [-10.55, 6.01, 44.02], [-1.24, 5.0, 43.88], [-12.47, 5.43, 42.12], [-0.55, 3.18, 41.98], [-11.8, 3.62, 41.95], [-11.74, 0.59, 41.16], [-10.46, 6.09, 40.17], [-11.75, 3.74, 40.09], [-13.07, 4.31, 39.1], [-13.02, 1.28, 38.31], [-0.73, 2.95, 38.28], [-12.35, 5.63, 38.13], [-10.5, 6.07, 36.37], [-1.17, 5.06, 36.26], [-12.43, 5.49, 36.18], [-12.37, 2.46, 35.44], [-0.62, 3.05, 34.48], [-12.38, 5.58, 34.29], [-0.62, 0.01, 33.27], [-0.62, 3.08, 32.66], [-1.37, 4.79, 32.43], [-2.49, 2.62, 32.45], [-3.39, 4.11, 53.58], [-1.88, 0.7, 53.55], [-0.02, 1.18, 53.32], [-2.63, 5.48, 52.73], [-1.33, 4.85, 51.7], [-0.02, 1.21, 51.5], [-1.34, 1.79, 50.53], [-1.28, 4.93, 49.82], [-2.08, 0.43, 49.73], [-3.22, 4.36, 49.61], [-1.36, 4.8, 47.87], [-5.14, 3.78, 47.72], [-3.31, 4.21, 47.69], [-0.64, 6.12, 46.9], [-1.97, 0.53, 45.91], [-3.26, 4.33, 45.83], [-1.97, 3.67, 44.84], [-1.91, 0.64, 44.05], [-0.09, 1.08, 44.02], [-3.86, 0.06, 43.88], [-2.01, 0.5, 42.12], [-3.16, 4.41, 41.98], [-1.34, 4.85, 41.95], [-1.28, 1.82, 41.16], [-13.07, 1.16, 40.17], [-1.28, 4.97, 40.09], [-2.61, 5.54, 39.1], [-2.55, 2.51, 38.31], [-3.34, 4.18, 38.28], [-1.89, 0.7, 38.13], [-0.03, 1.13, 36.37], [-3.79, 0.13, 36.26], [-1.97, 0.56, 36.19], [-1.91, 3.7, 35.46], [-3.23, 4.29, 34.49], [-1.92, 0.63, 34.3], [-3.24, 1.24, 33.29], [-3.23, 4.31, 32.68], [-3.98, 6.02, 32.43], [-5.09, 3.85, 32.42]], "largest_force_eV_per_A": 0.048}, "run_times": ["structure search with the learned potential PET-MAD and D3 (266 atoms): 764 s on 16 vCPUs (AMD EPYC).", "r²SCAN+rVV10 potentials and edges of a bulk crystal in our DFT code, 2 runs (2 to 10 atoms): 5 to 8 s each on 16 vCPUs (AMD EPYC, Intel Xeon).", "HSE06 band edges of a bulk crystal in our DFT code, 2 runs (2 to 10 atoms): 15 to 27 s each on 16 vCPUs (AMD EPYC, Intel Xeon).", "r²SCAN+rVV10 relaxation of a slab in our DFT code, 3 runs (66 to 266 atoms): 49 to 770 s each on 16 vCPUs (AMD EPYC).", "r²SCAN+rVV10 single point of a slab in our DFT code, 3 runs (66 to 266 atoms): 40 to 288 s each on 16 vCPUs (AMD EPYC)."]}